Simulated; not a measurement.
{"material": "Fdd2 Y₃Ge₅(001) on Pnma LaYO₃(100)", "family": "metals on semiconductors and insulators", "design": {"substrate": "LaYO3", "film": "Y3Ge5", "fit": 1}, "method": "One abrupt interface between two stoichiometric slabs in vacuum, at 0 K, with the film strained to the substrate. Indices are on the axes of each space group's standard setting. Each crystal was relaxed beforehand in r²SCAN+rVV10 in VASP. The learned potential PET-MAD ranked its faces and endings, and with D3 chose the arrangement, and but for magnetic metals and some other magnets set the film's thinning and inner displacements and each slab's far face, which DFT holds as they are. r²SCAN+rVV10 in our DFT code (PAW, 480 eV, dipole correction) relaxed up to 6 Å on each side of the interface, and the same atoms of each slab alone, for up to three pairs of endings. The values are those of the pair with the highest work of separation less the cost of its two cuts, which is the potential's less what the bare slabs gain in DFT. Band edges are those of the unstrained bulk crystals in HSE06, plus any spin–orbit shift from r²SCAN in VASP, lined up by the atoms' potentials in each slab's middle, and followed to the interface along any field there.", "check_against_measurements": {"summary": "The barriers were compared with published measurements on 249 pairs, whatever face was measured and with a pair's two barriers related by its measured gap, and were 0.45 eV off for electrons and 0.53 for holes (root mean square), with the largest misses on wide gaps. Their differences between two substrates under one metal beat predicting none, though for electrons only narrowly without the gaps of over 5 eV, but those between two metals on one substrate didn't: they were 0.44 eV off against 0.38, though 70% of those measured at 0.2 eV or more had the right sign. The works were compared with those of 62 pairs, mostly from liquid drops on ceramics or glass and then raised by 28% (the median by which the solid metals' calculated surface energies exceed their liquids' measured surface tensions), and were 0.76 J/m² too high on average, most of all on nitrides, SiC and diamond, and their differences were worse than predicting none (1.04 against 0.54 J/m²). The dipole is unchecked. Where two metals' barriers were calculated to differ by 0.65 eV or more, the measured difference was typically a third of that, so a ranking of metals is the calculation's, and may not hold in real contacts. The 25 electron barriers that were calculated at 0.6 eV or less, with 1.5 eV or more for holes, were 0.5 eV too low on average. About a fifth of the library was added after this comparison: most of its magnets, ordered alloys and semimetals, every crystal of over 24 atoms, and those with Pr, Nd or a noble gas. Eleven electron barriers with those metals, seven of them Cr's, were then 0.77 eV off, or 0.43 without Cr on BN, which was 2.2 eV too low. Three more were stopped unfinished.", "properties": {"electron barrier": {"bar": "missed, with an error in a change of substrate of 0.63 eV, against a bar of 0.40 and 1.31 for predicting no change", "least_change_taken_as_resolved": "0.65 eV"}, "hole barrier": {"bar": "missed, with an error in a change of substrate of 0.80 eV, against a bar of 0.40 and 1.71 for predicting no change", "least_change_taken_as_resolved": "0.8 eV"}}, "failed": {"a barrier's change between two metals on one substrate": "an error of 0.44 eV, against a bar of 0.40 and 0.38 for predicting no change", "work of separation": "an error in a change of 1.04 J/m², against a bar of 0.45 and 0.54 for predicting no change"}}, "known_limit": "Against measurements of liquid metals on crystals with a gap, this method's works of separation did worse than predicting no change. They are those of ideal, clean faces, and can be many times the measured ones, above all on diamond, SiC and nitrides.", "warnings": ["Nothing tests how far the two crystals would react in time, or whether this interface could be grown. Other faces, endings or oxygen contents can give very different values."], "substrate": {"formula": "LaYO3", "space_group": "Pnma", "lattice_lengths_A": [6.075, 8.487, 5.868], "face": "(100)", "cells_in_the_ending": 1, "outer_planes_before_relaxing": "O₂, LaO at 0.8 Å, Y₂ at 1.2 Å, LaO at 1.5 Å", "on_the_relaxed_bare_face": "each element's outermost atom lies at a depth of 0.0 Å for O, 0.6 Å for La and 0.8 Å for Y", "hse06_gap_eV": 6.36, "r2scan_rvv10_gap_without_spin_orbit_coupling_eV": 4.99, "spin_orbit_coupling_included": true, "bare_ionisation_energy_eV": 6.52, "bare_electron_affinity_eV": 0.17}, "film": {"formula": "Y3Ge5", "space_group": "Fdd2", "lattice_lengths_A": [5.744, 17.311, 13.691], "face": "(001)", "cells_in_the_ending": 1, "outer_planes_before_relaxing": "Ge₂, Ge at 0.5 Å, Y₃ at 1.4 Å, Ge₂ at 2.5 Å", "on_the_relaxed_bare_face": "each element's outermost atom lies at a depth of 0.0 Å for Ge and 1.2 Å for Y", "note": "The lattice lengths are the unstrained crystal's, and the bare levels the strained film's.", "bare_work_function_eV": 4.41}, "fit": "2 cells of Y₃Ge₅(001) on 2 of LaYO₃(100), with [100] along [001], in 99.6 Å² and 184 atoms; the film is strained by +2.1% and −1.9% in the plane and +0.1% along its normal", "values": {"electron_barrier_eV": 2.71, "hole_barrier_eV": 3.65, "work_of_separation_J_per_m2": 1.03, "shortest_distance_across_A": 1.89, "interface_dipole_eV": 1.53}, "standard_errors": {}, "definitions": {"electron_barrier_eV": "The substrate's conduction edge less the Fermi level.", "hole_barrier_eV": "The Fermi level less the substrate's valence edge.", "work_of_separation_J_per_m2": "The energy to part the interface into two relaxed slabs, with the film still strained.", "shortest_distance_across_A": "The shortest distance between an atom of the substrate and one of the film.", "interface_dipole_eV": "How far joining raises the film's levels against the substrate's, from where a common vacuum level puts them."}, "search": ["the learned potential PET-MAD, with D3's dispersion, relaxed 32 placings, and has a work of separation of 1.13 J/m² for this one", "LaYO₃ ends, before relaxing and in one cell of its face, in O₂, LaO at 0.8 Å, Y₂ at 1.2 Å, LaO at 1.5 Å", "Y₃Ge₅ ends, before relaxing and in one cell of its face, in Ge₂, Ge at 0.5 Å, Y₃ at 1.4 Å, Ge₂ at 2.5 Å"], "other_endings": [], "bonding": "shortest distance across 1.89 Å (Ge–O, the film's atom first); contacts within 1.17 times their covalent radii and 0.7 Å of both atoms' shortest: Ge–O 2.0 per nm² at 1.89–2.02 Å, Y–O 3.0 per nm² at 2.17–2.33 Å, Ge–Y 4.0 per nm² at 2.95–3.37 Å, Ge–La 4.0 per nm² at 3.13–3.55 Å, Y–Y 1.0 per nm² at 3.96 Å", "structure": {"cell_A": [[5.868, 0.0, 0.0], [0.0, 16.974, 0.0], [0.0, 0.0, 44.8]], "symbols": "O O O La Y Y La O O O O O O La Y Y La O O O O O O La Y Y La O O O O O O La Y Y La O O O O O O La Y Y La O O O O O O La Y Y La O O O O O O La Y Y La O O O O O O La Y Y La O O O O O O La Y Y La O O O O O O La Y Y La O O O O O O La Y Y La O O O O O O La Y Y La O O O Ge Ge Y Y Y Ge Ge Ge Ge Ge Y Y Y Ge Ge Ge Ge Ge Y Y Y Ge Ge Ge Ge Ge Y Y Y Ge Ge Ge Ge Ge Y Y Y Ge Ge Ge Ge Ge Y Y Y Ge Ge Ge Ge Ge Y Y Y Ge Ge Ge Ge Ge Y Y Y Ge Ge Ge", "substrate_atoms": 120, "positions_from_the_learned_potential_A": [[5.12, 4.11, 6.86], [5.12, 0.13, 6.86], [2.28, 2.12, 7.33], [5.82, 6.36, 7.51], [3.1, 0.1, 7.72], [3.1, 4.14, 7.72], [0.06, 2.12, 7.81], [3.57, 6.36, 7.93], [1.27, 4.88, 8.88], [1.27, 7.86, 8.88], [4.01, 3.69, 9.59], [4.01, 0.55, 9.59], [0.77, 2.12, 10.27], [2.8, 6.37, 10.35], [0.03, 0.01, 10.67], [0.03, 4.23, 10.67], [3.02, 2.12, 11.03], [5.15, 6.37, 10.97], [1.81, 4.83, 11.88], [1.81, 7.9, 11.88], [4.74, 3.66, 12.56], [4.74, 0.59, 12.56], [2.17, 2.12, 13.37], [0.09, 6.37, 13.43], [2.93, 0.0, 13.74], [2.93, 4.24, 13.74], [5.77, 2.12, 14.04], [3.7, 6.37, 14.1], [1.13, 4.83, 14.91], [1.13, 7.9, 14.91], [4.06, 3.66, 15.6], [4.06, 0.59, 15.6], [0.76, 2.12, 16.41], [2.84, 6.37, 16.47], [0.0, 0.0, 16.77], [0.0, 4.24, 16.77], [3.03, 2.12, 17.08], [5.1, 6.37, 17.14], [1.81, 4.83, 17.95], [1.81, 7.9, 17.95], [4.74, 3.66, 18.63], [4.74, 0.59, 18.63], [2.23, 2.16, 19.61], [0.12, 6.34, 19.49], [2.93, 16.96, 19.77], [2.96, 4.3, 19.77], [5.77, 2.12, 20.11], [3.76, 6.38, 20.2], [1.21, 4.88, 21.09], [1.13, 7.81, 21.02], [4.2, 3.79, 21.61], [4.1, 0.6, 21.66], [0.65, 2.11, 22.41], [2.9, 6.4, 22.56], [5.84, 16.88, 22.88], [0.07, 4.28, 22.92], [2.9, 2.28, 22.75], [5.07, 6.26, 23.59], [2.08, 4.59, 23.86], [2.03, 8.25, 23.78], [5.12, 12.59, 6.86], [5.12, 8.62, 6.86], [2.28, 10.61, 7.33], [5.82, 14.85, 7.51], [3.1, 8.58, 7.72], [3.1, 12.63, 7.72], [0.06, 10.61, 7.81], [3.57, 14.85, 7.93], [1.27, 13.36, 8.88], [1.27, 16.34, 8.88], [4.01, 12.18, 9.59], [4.01, 9.03, 9.59], [0.77, 10.61, 10.27], [2.8, 14.85, 10.35], [0.03, 8.5, 10.67], [0.03, 12.72, 10.67], [3.02, 10.61, 11.03], [5.15, 14.85, 10.97], [1.81, 13.32, 11.88], [1.81, 16.39, 11.88], [4.74, 12.14, 12.56], [4.74, 9.07, 12.56], [2.17, 10.61, 13.37], [0.09, 14.85, 13.43], [2.93, 8.49, 13.74], [2.93, 12.73, 13.74], [5.77, 10.61, 14.04], [3.7, 14.85, 14.1], [1.13, 13.32, 14.91], [1.13, 16.39, 14.91], [4.06, 12.14, 15.6], [4.06, 9.07, 15.6], [0.76, 10.61, 16.41], [2.84, 14.85, 16.47], [0.0, 8.49, 16.77], [0.0, 12.73, 16.77], [3.03, 10.61, 17.08], [5.1, 14.85, 17.14], [1.81, 13.32, 17.95], [1.81, 16.39, 17.95], [4.74, 12.14, 18.63], [4.74, 9.07, 18.63], [2.2, 10.57, 19.51], [0.03, 14.84, 19.66], [2.95, 8.47, 19.79], [2.91, 12.7, 19.75], [5.77, 10.64, 20.1], [3.59, 14.83, 20.05], [1.1, 13.18, 20.97], [1.21, 16.44, 21.11], [4.04, 12.15, 21.68], [4.06, 8.95, 21.71], [0.62, 10.55, 22.4], [2.88, 14.76, 22.42], [0.02, 8.37, 22.84], [5.85, 12.8, 22.86], [2.85, 10.57, 22.96], [5.17, 14.84, 22.42], [1.98, 13.12, 23.79], [1.53, 15.83, 24.21], [0.27, 15.86, 37.94], [0.3, 4.27, 37.93], [3.26, 15.64, 36.92], [3.19, 4.48, 36.93], [0.29, 1.57, 36.68], [3.23, 1.58, 36.06], [0.45, 15.57, 35.51], [0.14, 4.55, 35.51], [1.88, 3.04, 34.46], [4.58, 0.1, 34.45], [4.67, 3.0, 33.39], [1.79, 0.15, 33.39], [1.76, 5.82, 33.27], [4.69, 5.82, 32.48], [1.41, 2.66, 31.97], [5.05, 0.49, 31.97], [3.22, 15.79, 31.03], [3.23, 4.33, 31.02], [0.37, 15.73, 29.96], [0.28, 4.45, 29.91], [3.24, 1.59, 29.85], [0.37, 1.53, 28.97], [4.15, 14.74, 27.94], [2.93, 4.71, 28.44], [4.81, 3.14, 27.64], [2.06, 16.88, 27.58], [1.81, 2.82, 26.5], [4.97, 0.17, 26.62], [4.93, 5.87, 25.98], [2.0, 5.49, 25.69], [4.82, 2.77, 25.26], [2.42, 0.3, 25.1], [3.2, 7.37, 37.94], [3.24, 12.76, 37.93], [0.33, 7.16, 36.92], [0.25, 12.97, 36.93], [3.23, 10.06, 36.68], [0.29, 10.06, 36.06], [3.39, 7.09, 35.51], [3.07, 13.04, 35.51], [4.81, 11.53, 34.46], [1.64, 8.59, 34.45], [1.73, 11.49, 33.39], [4.72, 8.63, 33.39], [4.69, 14.3, 33.27], [1.76, 14.3, 32.48], [4.34, 11.14, 31.97], [2.12, 8.98, 31.97], [0.29, 7.3, 31.03], [0.3, 12.82, 31.02], [3.27, 7.2, 29.93], [3.18, 12.97, 29.99], [0.29, 10.04, 29.88], [3.22, 10.11, 29.21], [0.59, 7.09, 28.47], [0.31, 13.17, 28.62], [1.72, 11.38, 27.58], [4.51, 8.53, 27.67], [4.48, 11.78, 26.81], [1.98, 8.4, 25.95], [1.68, 14.14, 25.75], [4.62, 14.45, 25.47], [0.88, 11.0, 25.31], [4.88, 9.26, 25.4]], "relaxed_positions_A": [[5.12, 4.11, 6.86], [5.12, 0.13, 6.86], [2.28, 2.12, 7.33], [5.82, 6.36, 7.51], [3.1, 0.1, 7.72], [3.1, 4.14, 7.72], [0.06, 2.12, 7.81], [3.57, 6.36, 7.93], [1.27, 4.88, 8.88], [1.27, 7.86, 8.88], [4.01, 3.69, 9.59], [4.01, 0.55, 9.59], [0.77, 2.12, 10.27], [2.8, 6.37, 10.35], [0.03, 0.01, 10.67], [0.03, 4.23, 10.67], [3.02, 2.12, 11.03], [5.15, 6.37, 10.97], [1.81, 4.83, 11.88], [1.81, 7.9, 11.88], [4.74, 3.66, 12.56], [4.74, 0.59, 12.56], [2.17, 2.12, 13.37], [0.09, 6.37, 13.43], [2.93, 0.0, 13.74], [2.93, 4.24, 13.74], [5.77, 2.12, 14.04], [3.7, 6.37, 14.1], [1.13, 4.83, 14.91], [1.13, 7.9, 14.91], [4.06, 3.66, 15.6], [4.06, 0.59, 15.6], [0.76, 2.12, 16.41], [2.84, 6.37, 16.47], [0.0, 0.0, 16.77], [0.0, 4.24, 16.77], [3.03, 2.12, 17.08], [5.1, 6.37, 17.14], [1.81, 4.83, 17.95], [1.81, 7.9, 17.95], [4.74, 3.66, 18.63], [4.74, 0.59, 18.63], [2.22, 2.15, 19.54], [0.11, 6.34, 19.51], [2.93, 16.98, 19.78], [2.96, 4.28, 19.79], [5.78, 2.13, 20.14], [3.72, 6.38, 20.18], [1.16, 4.79, 21.03], [1.13, 7.87, 20.98], [4.19, 3.71, 21.6], [4.06, 0.54, 21.73], [0.66, 2.09, 22.46], [2.91, 6.43, 22.57], [5.88, 16.88, 22.88], [0.06, 4.3, 22.91], [2.91, 2.27, 22.87], [5.12, 6.33, 23.2], [2.08, 4.56, 23.81], [2.03, 8.27, 23.78], [5.12, 12.59, 6.86], [5.12, 8.62, 6.86], [2.28, 10.61, 7.33], [5.82, 14.85, 7.51], [3.1, 8.58, 7.72], [3.1, 12.63, 7.72], [0.06, 10.61, 7.81], [3.57, 14.85, 7.93], [1.27, 13.36, 8.88], [1.27, 16.34, 8.88], [4.01, 12.18, 9.59], [4.01, 9.03, 9.59], [0.77, 10.61, 10.27], [2.8, 14.85, 10.35], [0.03, 8.5, 10.67], [0.03, 12.72, 10.67], [3.02, 10.61, 11.03], [5.15, 14.85, 10.97], [1.81, 13.32, 11.88], [1.81, 16.39, 11.88], [4.74, 12.14, 12.56], [4.74, 9.07, 12.56], [2.17, 10.61, 13.37], [0.09, 14.85, 13.43], [2.93, 8.49, 13.74], [2.93, 12.73, 13.74], [5.77, 10.61, 14.04], [3.7, 14.85, 14.1], [1.13, 13.32, 14.91], [1.13, 16.39, 14.91], [4.06, 12.14, 15.6], [4.06, 9.07, 15.6], [0.76, 10.61, 16.41], [2.84, 14.85, 16.47], [0.0, 8.49, 16.77], [0.0, 12.73, 16.77], [3.03, 10.61, 17.08], [5.1, 14.85, 17.14], [1.81, 13.32, 17.95], [1.81, 16.39, 17.95], [4.74, 12.14, 18.63], [4.74, 9.07, 18.63], [2.19, 10.58, 19.48], [0.02, 14.85, 19.68], [2.95, 8.48, 19.8], [2.91, 12.7, 19.75], [5.77, 10.63, 20.11], [3.56, 14.84, 20.03], [1.09, 13.16, 20.93], [1.17, 16.5, 21.06], [4.03, 12.21, 21.69], [4.08, 9.03, 21.68], [0.62, 10.6, 22.41], [2.94, 14.75, 22.41], [0.03, 8.4, 22.81], [5.88, 12.8, 22.83], [2.85, 10.61, 23.01], [5.22, 14.85, 22.37], [1.97, 13.13, 23.78], [1.61, 15.86, 24.17], [0.25, 15.84, 38.07], [0.29, 4.25, 38.07], [3.24, 15.62, 37.06], [3.17, 4.46, 37.06], [0.27, 1.55, 36.81], [3.21, 1.55, 36.19], [0.43, 15.55, 35.64], [0.12, 4.53, 35.64], [1.86, 3.02, 34.59], [4.56, 0.08, 34.59], [4.65, 2.98, 33.52], [1.77, 0.12, 33.52], [1.74, 5.79, 33.4], [4.67, 5.8, 32.62], [1.39, 2.63, 32.1], [5.03, 0.47, 32.1], [3.21, 15.77, 31.16], [3.21, 4.31, 31.15], [0.35, 15.7, 30.12], [0.25, 4.44, 30.04], [3.21, 1.56, 29.97], [0.34, 1.46, 29.14], [4.19, 14.65, 27.99], [2.93, 4.67, 28.61], [4.82, 3.07, 27.78], [2.04, 16.78, 27.73], [1.82, 2.78, 26.63], [4.94, 0.17, 26.72], [4.9, 5.76, 26.4], [2.01, 5.42, 25.64], [4.83, 2.8, 25.36], [2.29, 0.25, 25.28], [3.19, 7.35, 38.07], [3.22, 12.73, 38.07], [0.31, 7.14, 37.06], [0.23, 12.95, 37.06], [3.21, 10.04, 36.81], [0.28, 10.04, 36.19], [3.37, 7.06, 35.64], [3.06, 13.02, 35.64], [4.79, 11.51, 34.59], [1.62, 8.57, 34.59], [1.72, 11.47, 33.52], [4.7, 8.61, 33.52], [4.67, 14.28, 33.4], [1.74, 14.28, 32.62], [4.32, 11.12, 32.1], [2.1, 8.96, 32.1], [0.27, 7.28, 31.16], [0.28, 12.8, 31.15], [3.27, 7.18, 30.04], [3.16, 12.97, 30.11], [0.28, 10.04, 29.99], [3.2, 10.13, 29.35], [0.56, 7.12, 28.62], [0.33, 13.16, 28.74], [1.67, 11.37, 27.66], [4.48, 8.55, 27.78], [4.46, 11.7, 26.92], [2.0, 8.36, 25.95], [1.72, 14.12, 25.72], [4.66, 14.43, 25.51], [0.85, 10.98, 25.39], [4.89, 9.18, 25.47]], "largest_force_eV_per_A": 0.073}, "run_times": ["structure search with the learned potential PET-MAD and D3 (184 atoms): 401 s on 16 vCPUs (AMD EPYC).", "r²SCAN+rVV10 potentials and edges of a bulk crystal in our DFT code (20 atoms): 8 s on 16 vCPUs (AMD EPYC).", "HSE06 band edges of a bulk crystal in our DFT code (20 atoms): 29 s on 60 vCPUs (AMD EPYC).", "r²SCAN+rVV10 relaxation of a slab in our DFT code, 3 runs (64 to 184 atoms): 155 to 1,684 s each on 16 vCPUs (AMD EPYC).", "r²SCAN+rVV10 single point of a slab in our DFT code (184 atoms): 365 s on 60 vCPUs (Intel Xeon).", "r²SCAN+rVV10 single point of a slab in our DFT code, 2 runs (64 to 120 atoms): 30 to 261 s each on 16 vCPUs (AMD EPYC, Intel Xeon)."]}